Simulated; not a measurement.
{"subject": "a clean grain boundary", "material": "TiC (rock salt)", "boundary": "Σ51 (117)[1-10] symmetric tilt boundary", "method": "Plane-wave PAW DFT in our DFT code, at 0 K, without vibrations or spin–orbit coupling. The cell is a periodic bicrystal of 84 atoms, with two equivalent boundaries about 13 Å apart. r²SCAN relaxed its atoms (to 0.01 eV/Å, from a shaken start in place of the program's test for saddles) and its third vector, with the other two held at r²SCAN's bulk lattice. The boundary's energy is the bicrystal's excess over the perfect crystal, on the same k-points in the plane. The work of separation is the energy to part one boundary into two faces in the same repeat, so it has no plastic work and no larger reconstruction. The faces are as the cut leaves them, and may keep part of the boundary. r²SCAN relaxed the faces on a coarser mesh, and their energy is on the bicrystal's. The values in PBEsol and RPBE are single points on r²SCAN's structures, scaled evenly to each method's own bulk volume. The bicrystal's mesh has 96 k-points, a Gaussian smearing of 0.15 eV is extrapolated to none, and the smooth cutoff's middle is 450 eV in r²SCAN, 450 eV in PBEsol and 450 eV in RPBE. The search for lower electronic states was on for these energies.", "search": "Potentials only proposed the structures. 642 trials, many with annealing, varied the grains' slide and the boundary's number of atoms, in repeats of up to 2 coincidence cells, at the crystal's own composition. Most ran on the learned potential NEP89, and the learned potential PET-MAD ranked the best. The first two searches, which were independent, ended on the same energy. r²SCAN relaxed 4 candidates, and this is the lowest that ended soundly, or the simplest within 0.003 J/m² plus 0.7% of it. The cut is the weakest that the potential found among 70 flat and wavy ones.", "lab_check": "Our energies of conducting compounds' boundaries have no lab check, as we found no usable measurement.", "our_tests": "These are of samples from all our crystals. Of 62 boundaries searched again, about three times as long and from other seeds, 4 fell by 3 to 5% in energy and no other by over 1%. In 30, grains 1.7 times as thick changed the energy by 1.3% on average (at most 6.5%), and the excess volume by 0.03 Å (10% of its mean). Relaxing 13 again, with no symmetry and the program's own tolerances and test for saddles, left 12 within 0.5%, while one grain of the other transformed. On six, VASP's r²SCAN was within 3% of our DFT code's in the work of separation, and in the energy within 4%, or 0.003 J/m² for a twin of 0.02.", "doubts": ["Its work of separation is an upper bound, as a larger repeat or a further search may find a weaker cut."], "geometry": {"relation": "The upper grain is the lower one turned by 180° about the boundary's normal.", "disorientation_deg": 22.8, "lower_grain's_directions": {"x": "[1-10]", "y": "[77-2]"}, "r²SCAN_lattice_constants_A": [4.328, 4.328, 4.328], "in_series": ["symmetric tilt about [1-10], at 22.8° (the tilt angle, which is 0° on (001))"]}, "boundary_energy_J_m2": {"r²SCAN": 2.018, "PBEsol": 2.059, "RPBE": 1.715}, "work_of_separation_J_m2": {"r²SCAN": 2.55, "PBEsol": 2.76, "RPBE": 1.96}, "agreement": "The methods agree on the sign of the boundary's energy, and span 17% of r²SCAN's value. The methods agree on the sign of the work of separation, and span 31% of r²SCAN's value.", "r²SCAN_plain_faces": {"about": "r²SCAN relaxed the perfect crystal's slab, 14 Å thick or more and in its smallest repeat, at the flat cut on this plane that the potential found weakest. Where the grains' planes differ, it's the mean of their two slabs. They weren't rebuilt, and here lie well above the faces that the boundary's own cut leaves. The work to those faces is the work of that cleaving less the boundary's energy.", "work_of_cleaving_the_perfect_crystal_J_m2": 5.53, "work_of_separation_to_those_faces_J_m2": 3.51}, "r²SCAN_form": {"about": "A bond joins unlike atoms within 2.7 Å, so any between like atoms go uncounted. An atom is disturbed if its nearest shells, of twelve or more atoms, lie, as a root mean square, over a tenth of the shortest bond from their places in either grain. A hole's radius is the distance from its middle to the nearest nucleus. Counts are for one boundary.", "excess_volume_A3_per_A2": 0.49, "repeat_in_coincidence_cells": 1, "repeat's_area_A2": 33.4, "the_boundary's_plane_is": "no mirror or glide plane", "disturbed_atoms_per_nm2": 50.8, "net_bonds_missing_per_nm2": 12.0, "bonds_cut_in_separation_per_nm2": 15.0, "shortest_distances_A": {"bicrystal": {"C–C": 1.39, "C–Ti": 1.99, "Ti–Ti": 2.87}, "bulk": {"C–C": 3.06, "C–Ti": 2.16, "Ti–Ti": 3.06}}, "roomiest_hole's_radius_A": {"bicrystal": 2.34, "bulk": 1.87}}, "r²SCAN_sites": {"about": "The 12 most disturbed of the boundary's unlike sites, and then the bulk's.", "columns": ["element", "height_over_the_boundary_A", "in_each_repeat", "bonds", "shortest_bond_A", "mean_bond_A", "voronoi_volume_A3", "bader_charge_e"], "rows": [["C", -0.51, 1, 5, 2.27, 2.4, 12.4, -1.13], ["Ti", 0.96, 1, 5, 2.04, 2.16, 11.9, 1.64], ["Ti", -0.64, 1, 5, 1.99, 2.14, 10.7, 1.57], ["C", -1.63, 1, 5, 2.21, 2.25, 9.3, -1.24], ["Ti", -1.41, 1, 5, 2.08, 2.17, 13.0, 1.77], ["Ti", -2.23, 1, 7, 2.05, 2.22, 10.5, 1.66], ["C", 1.3, 1, 6, 1.99, 2.12, 9.5, -1.83], ["C", -0.98, 1, 5, 2.11, 2.18, 12.6, -1.82], ["Ti", 2.74, 1, 5, 2.04, 2.12, 11.9, 1.73], ["C", 2.27, 1, 5, 2.12, 2.16, 13.7, -1.75], ["C", -0.67, 1, 6, 2.04, 2.14, 9.8, -1.84], ["Ti", 1.98, 1, 5, 2.14, 2.15, 11.8, 1.8], ["Ti", "bulk", null, 6, 2.16, 2.16, 10.1, 1.79], ["C", "bulk", null, 6, 2.16, 2.16, 10.1, -1.79]]}, "r²SCAN_other_forms": [{"repeat_in_coincidence_cells": 1, "boundary_energy_J_m2": 2.239, "excess_volume_A3_per_A2": 0.22}, {"repeat_in_coincidence_cells": 1, "boundary_energy_J_m2": 2.292, "excess_volume_A3_per_A2": 0.26}], "r²SCAN_structure": {"about": "The relaxed bicrystal, in Cartesian Å. One boundary lies at z = 13.21, and the other at about 0.", "cell": [[3.06, 0.0, 0.0], [1.53, 10.927, 0.0], [0.0, 0.0, 26.426]], "atoms": ["Ti 3.06 7.41 0.96", "C 1.53 8.82 1.30", "Ti 3.06 10.44 1.51", "C 3.06 1.00 1.62", "Ti 1.53 2.48 1.98", "C 3.06 3.95 2.27", "Ti 1.53 5.35 2.74", "C 3.06 6.87 2.92", "Ti 1.53 8.41 3.33", "C 3.06 9.93 3.57", "Ti 3.06 0.51 3.85", "C 1.53 2.01 4.08", "Ti 3.06 3.46 4.46", "C 1.53 4.98 4.75", "Ti 3.06 6.47 5.12", "C 1.53 7.97 5.41", "Ti 3.06 9.47 5.68", "C 3.06 0.05 5.95", "Ti 1.53 1.55 6.24", "C 3.06 3.07 6.53", "Ti 1.53 4.56 6.89", "C 3.06 6.05 7.23", "Ti 1.53 7.55 7.53", "C 3.06 9.03 7.83", "Ti 1.53 10.53 8.05", "C 1.53 1.11 8.33", "Ti 3.06 2.62 8.61", "C 1.53 4.14 8.99", "Ti 3.06 5.63 9.35", "C 1.53 7.12 9.75", "Ti 3.06 8.65 9.95", "C 1.53 10.10 10.23", "Ti 1.53 0.64 10.38", "C 3.06 2.21 10.65", "Ti 1.53 3.67 10.98", "C 3.06 5.15 11.58", "Ti 1.53 6.80 11.80", "C 3.06 8.19 12.23", "Ti 1.53 9.70 12.49", "C 1.53 0.33 12.55", "Ti 3.06 1.69 12.57", "C 3.06 4.34 12.71", "Ti 1.53 3.52 14.17", "C 3.06 2.10 14.51", "Ti 1.53 0.49 14.72", "C 1.53 9.93 14.83", "Ti 3.06 8.45 15.19", "C 1.53 6.97 15.49", "Ti 3.06 5.58 15.95", "C 1.53 4.06 16.14", "Ti 3.06 2.51 16.54", "C 1.53 1.00 16.79", "Ti 1.53 10.42 17.06", "C 3.06 8.92 17.30", "Ti 1.53 7.46 17.68", "C 3.06 5.94 17.96", "Ti 1.53 4.45 18.33", "C 3.06 2.96 18.62", "Ti 1.53 1.45 18.89", "C 1.53 10.87 19.16", "Ti 3.06 9.38 19.45", "C 1.53 7.86 19.74", "Ti 3.06 6.36 20.11", "C 1.53 4.87 20.44", "Ti 3.06 3.38 20.74", "C 1.53 1.90 21.04", "Ti 3.06 0.39 21.26", "C 3.06 9.81 21.54", "Ti 1.53 8.30 21.82", "C 3.06 6.79 22.20", "Ti 1.53 5.30 22.57", "C 3.06 3.81 22.96", "Ti 1.53 2.28 23.16", "C 3.06 0.82 23.44", "Ti 3.06 10.28 23.59", "C 1.53 8.72 23.86", "Ti 3.06 7.26 24.19", "C 1.53 5.78 24.79", "Ti 3.06 4.12 25.01", "C 1.53 2.73 25.45", "Ti 3.06 1.22 25.70", "C 3.06 10.59 25.76", "Ti 1.53 9.24 25.78", "C 1.53 6.59 25.92"]}, "notes_on_the_results": {"doubts": ["In r²SCAN, PBEsol and RPBE the cleaved cell is spin-polarised."]}, "run_times": ["search for the boundary's low forms, on the learned potential NEP89 (in LAMMPS) and the learned potential PET-MAD, 2 runs: 303 to 835 s each on 16 vCPUs (AMD EPYC, Intel Xeon).", "r²SCAN relaxation of the bulk, in our DFT code (2 atoms): 14 s on 16 vCPUs (AMD EPYC).", "r²SCAN relaxation of one form of the boundary, with single points of it and of the perfect crystal, in our DFT code, 3 runs (80 to 84 atoms): 191 to 238 s each on 16 vCPUs (AMD EPYC).", "r²SCAN relaxation of one form of the boundary, with single points of it and of the perfect crystal, in our DFT code (156 atoms): 350 s on 32 vCPUs (Intel Xeon).", "r²SCAN single points of the bicrystal and the perfect crystal, in our DFT code (84 atoms): 2,407 s on 16 vCPUs (Intel Xeon).", "search for the weakest cut, on the learned potential PET-MAD (84 atoms): 58 s on 16 vCPUs (AMD EPYC).", "r²SCAN relaxation and single point of the cleaved cell, in our DFT code (84 atoms): 3,995 s on 16 vCPUs (Intel Xeon).", "PBEsol relaxation of the bulk, in our DFT code (2 atoms): 14 s on 16 vCPUs (AMD EPYC).", "PBEsol single points of the bicrystal and the perfect crystal, in our DFT code (84 atoms): 26 s on one H100.", "PBEsol single point of the cleaved cell, in our DFT code (84 atoms): 35 s on one H100.", "RPBE relaxation of the bulk, in our DFT code (2 atoms): 12 s on 16 vCPUs (AMD EPYC).", "RPBE single points of the bicrystal and the perfect crystal, in our DFT code (84 atoms): 25 s on one H100.", "RPBE single point of the cleaved cell, in our DFT code (84 atoms): 37 s on one H100.", "r²SCAN single points of the bicrystal and the perfect crystal, in our DFT code, 2 runs (80 atoms): 53 to 64 s each on one H100.", "search for the perfect crystal's weakest flat cut, on the learned potential PET-MAD (48 atoms): 23 s on 8 vCPUs (AMD EPYC).", "r²SCAN relaxation and single point of the cleaved cell, in our DFT code (48 atoms): 55 s on one H100."]}